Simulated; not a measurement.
{"formula": "InSbF4", "space_group": "P2_1/c", "property": "orbital make-up of the electronic states", "method": {"name": "r²SCAN+rVV10, with Löwdin's projections of the states", "program": "our DFT code", "known_error": "In our tests on 61 crystals, our DFT code and VASP agreed within 0.05 eV on a centre and 1 point on a share nine times in ten, but another choice of orbitals often changes a share by 10 to 60% of itself, and typically moves a centre by 0.1 eV, or by 0.3 for an early metal's d and 0.7 for a metal's p."}, "notes": ["Our DFT code projects the states on free atoms' orbitals, made orthogonal by Löwdin's method, and our own script averages over energy, so counts and shares are approximate.", "A shell's centre is the mean energy of the middle 80% of its filled states, over all its element's atoms, and its marks are the means around their 10% and 90% points. Its count includes its share of the bonds, so a formally empty shell has one too.", "What a shell has below the lowest energy that is counted, as in the 2s bands of N, O and F, is left out, so its count can be short.", "Energies are from the valence-band top, and states are counted down to −12 eV, or −17 for In 5s and Sb 5s. A shell may have gaps between its marks, so its centre is a mean and needn't be a level. Weight in a distant band can pull a mark far out, and the centre too.", "The shares of the highest filled and the lowest empty state are means over any states that are degenerate with them. Those within 0.3 eV can differ, since a flatter band nearby can outweigh that state.", "The rest of the states lies in shells that aren't named, such as most elements' outer s, or in no orbital, as between the atoms.", "These states are calculated without spin–orbit coupling, which would split In 5p and Sb 5p.", "The remaining notes are on the crystal's structure and ground state.", "The gap of a halide in r²SCAN+rVV10 is typically 25 to 35% too narrow, by our tests."], "values": {"filled_shells": {"In 5s": {"electrons_per_atom": 1.8, "centre_eV": -1.49, "lower_mark_eV": -5.8, "upper_mark_eV": -0.1}, "In 5p": {"electrons_per_atom": 0.6, "centre_eV": -3.69, "lower_mark_eV": -6.1, "upper_mark_eV": -0.6}, "Sb 5s": {"electrons_per_atom": 1.6, "centre_eV": -6.58, "lower_mark_eV": -9.8, "upper_mark_eV": -1.6}, "Sb 5p": {"electrons_per_atom": 1.2, "centre_eV": -5.12, "lower_mark_eV": -6.7, "upper_mark_eV": -1.6}, "F 2p": {"electrons_per_atom": 5.6, "centre_eV": -4.8, "lower_mark_eV": -6.8, "upper_mark_eV": -3.3}}, "shares_within_0.3_eV_of_the_valence_band_top_percent": {"In 5s": 73, "F 2p": 17, "In 5p": 6, "Sb 5s": 2, "Sb 5p": 2, "the rest": 1}, "shares_within_0.3_eV_of_the_conduction_band_bottom_percent": {"In 5p": 57, "Sb 5p": 22, "F 2p": 8, "In 5s": 1, "Sb 5s": 1, "the rest": 10}, "shares_of_the_highest_filled_state_percent": {"In 5s": 78, "F 2p": 15, "In 5p": 4, "Sb 5s": 2, "Sb 5p": 1, "the rest": 1}, "shares_of_the_lowest_empty_state_percent": {"In 5p": 62, "Sb 5p": 20, "F 2p": 7, "the rest": 11}}, "structure": {"cell": {"a": 7.058, "b": 6.938, "c": 8.638, "beta": 97.13}, "sites": [["In", "4e", 0.1183, 0.19, 0.4168], ["Sb", "4e", 0.3941, 0.6783, 0.3119], ["F", "4e", 0.113, 0.6173, 0.3154], ["F", "4e", 0.285, 0.5589, 0.7619], ["F", "4e", 0.3375, 0.6277, 0.0886], ["F", "4e", 0.3691, 0.1673, 0.7876]], "relaxed_in": "r²SCAN+rVV10", "starting_structure": "a guess, made by putting other elements into another crystal's structure, and relaxing or resizing it with learned potentials"}, "ground_state": {"method": "r²SCAN+rVV10", "program": "our DFT code", "energy_above_hull_meV_per_atom": 171, "magnetic_order": "none"}, "run_times": {"this_property": ["Our DFT code, r²SCAN+rVV10 single point with density of states (24 atoms, 48 k-points, 448-point k-mesh for the density of states): 76 s on 16 vCPUs (AMD EPYC)."]}}